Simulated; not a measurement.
{"formula": "Ba6Ga5", "space_group": "Immm", "property": "orbital make-up of the electronic states", "method": {"name": "r²SCAN, with Löwdin's projections of the states", "program": "our DFT code", "known_error": "In our tests on 61 crystals, our DFT code and VASP agreed within 0.05 eV on a centre and 1 point on a share nine times in ten, but another choice of orbitals often changes a share by 10 to 60% of itself, and typically moves a centre by 0.1 eV, or by 0.3 for an early metal's d and 0.7 for a metal's p."}, "notes": ["Our DFT code projects the states on free atoms' orbitals, made orthogonal by Löwdin's method, and our own script averages over energy, so counts and shares are approximate.", "A shell's centre is the mean energy of the middle 80% of its filled states, over all its element's atoms, and its marks are the means around their 10% and 90% points. Its count includes its share of the bonds, so a formally empty shell has one too.", "Energies are from the Fermi level, and states are counted down to −17 eV. A shell may have gaps between its marks, so its centre is a mean and needn't be a level. Weight in a distant band can pull a mark far out, and the centre too.", "Densities of states are of both spins, and are converged to about 5%, except beside narrow peaks and in dips. Those at the Fermi level are averaged over about 0.1 eV, so beside a steep edge they take in its tail.", "The rest of the states lies in shells that aren't named, such as most elements' outer s, or in no orbital, as between the atoms. Most metals' empty p shells aren't projected on, so their neighbours' counts and shares take in part of that weight.", "The empty d shell of Ba is projected on for the shares, and not for the counts.", "The d shell of Ba is wide enough to take in part of the neighbours' states, so its weight at the Fermi level can be too high.", "These states are calculated without spin–orbit coupling, which would split Ba 5p."], "caution": "The crystal's structure or ground state is in some doubt; see the notes after the results.", "structure": {"cell": {"a": 5.748, "b": 8.249, "c": 17.285}, "sites": [["Ba", "4g", 0, 0.2435, 0], ["Ba", "8l", 0, 0.2504, 0.3355], ["Ga", "2b", 0, 0.5, 0.5], ["Ga", "4i", 0, 0, 0.1723], ["Ga", "4j", 0.5, 0, 0.3267]], "relaxed_in": "r²SCAN", "starting_structure": "a guess, made by putting other elements into a known structure and scaling its cell"}, "values": {"filled_shells": {"Ba 5p": {"electrons_per_atom": 5.9, "centre_eV": -14.17, "lower_mark_eV": -14.5, "upper_mark_eV": -13.9}, "Ga 4s": {"electrons_per_atom": 1.7, "centre_eV": -5.59, "lower_mark_eV": -6.4, "upper_mark_eV": -4.3}, "Ga 4p": {"electrons_per_atom": 2.7, "centre_eV": -1.09, "lower_mark_eV": -4.6, "upper_mark_eV": -0.4}}, "states_at_the_fermi_level_per_eV_per_atom": 0.39, "mean_states_per_eV_per_atom_in_ranges_from_the_fermi_level": {"−1.5 to 0 eV": 0.85, "−0.3 to 0 eV": 0.4, "0 to 0.3 eV": 0.67, "0 to 1.5 eV": 0.78}, "shares_at_the_fermi_level_percent": {"Ga 4p": 46, "Ba 5d": 45, "Ga 4s": 2, "the rest": 8}, "states_at_the_fermi_level_per_eV_per_atom_of_its_element": {"Ba 5d": 0.32, "Ga 4s": 0.016, "Ga 4p": 0.39}}, "ground_state": {"method": "r²SCAN", "program": "our DFT code", "energy_above_hull_meV_per_atom": 112, "magnetic_order": "ferrimagnetic"}, "notes_on_the_results": {"notes": ["Within 1.5 eV of the Fermi level the density of states, per eV and atom and averaged over about 0.1 eV, is highest (1.27) at −1.05 eV. It stays above half of that from −1.63 to −0.43 eV, which reaches beyond those 1.5 eV. Within 1.5 eV of the Fermi level it is lowest (0.36) at −0.10 eV.", "The remaining notes are on the crystal's structure and ground state.", "DFT often gives a metal weak moments that the real one lacks, so this one's may not be real."]}, "run_times": {"this_property": ["Our DFT code, r²SCAN single point with density of states, 2 runs (11 atoms, 7×7×7 k-mesh, 12×12×12 k-mesh for the density of states, spin-polarised): 2.6 to 2.8 min each on 16 vCPUs (AMD EPYC).", "Of these, the runs added for the analysis of the shells (methods run: r²SCAN) used 44 vCPU-minutes.", "Of these, the runs added for the analysis of the Fermi level (methods run: r²SCAN) used 41 vCPU-minutes.", "A calculation may also rest on runs that weren't added for it."]}}